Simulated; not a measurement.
{"subject": "Segregation of S to the Σ19 (116)[1-10] symmetric tilt boundary of Mo (bcc)", "series": ["Guests at the Σ19 (116)[1-10] symmetric tilt boundary of Mo (bcc), in which the guest changes", "S at the grain boundaries of Mo (bcc), in which the boundary changes", "S at the Σ19 (116)[1-10] symmetric tilt boundary of bcc metals, in which the host changes"], "method": "Plane-wave PAW r²SCAN, at a cutoff of 450 eV, with no spin–orbit coupling, zero-point energy or entropy. The periodic cell has 108 sites and one guest for every 0.61 nm² of the boundary, 8.2 Å from its images. Its size is fixed, and its second boundary, whose atoms are held, is 14.1 Å away. The learned potential PET-MAD proposed forms at the boundary from 78 starts. r²SCAN relaxed 6 of those forms, mostly the likeliest to be lowest. The perfect crystal, in a cell of 128 sites, was searched likewise. The starts had the guest both on sites and in holes, and an atom that it replaces goes to the perfect crystal. A guest beside a vacancy wasn't tried, and a large one may lie lower there. Relaxations ran to 0.015 eV/Å, looser than the program's default, on 6 k-points with a Gaussian smearing of 0.25 eV. Each energy is a single point on 32 k-points, at a smearing of 0.15 eV, with a search for lower electronic states, extrapolated to no smearing. In those the program solves a few k-points and interpolates to the rest, which isn't its default, and the search's trials take a coarser mesh. The other cells' meshes are about as dense. The other methods are such single points on r²SCAN's lowest structures, scaled to their own volume of Mo: PBEsol (300 eV, lengths × 0.9932) and RPBE (300 eV, lengths × 1.008). Neighbours are an element's atoms up to 1.25 times as far as its nearest. A segregation energy is a form's energy less that of the guest's lowest form in the perfect crystal, so a negative one means that the boundary binds it. Whether the guest would dissolve or precipitate isn't tested.", "known_errors": "In our tests on 14 cases in metals, twice the area moved the lowest segregation energy by 0.04 eV on average (6% of the mean size, and at most 0.20 eV), and the change in the work of separation by 0.05 eV on average (5% of the mean size, and at most 0.39 eV). Harder searches on other potentials found a form over 0.05 eV lower, in the bulk or at the boundary, in none of 40 random cases, and on the faces in 1 of 40.", "lab_check": "This sort missed its lab check, of segregation energies in metals. Differences between guests' enthalpies in one metal were off by 0.43 eV, or 139% of their measured size. The median of three of our higher-energy boundaries stood for a polycrystal. Ours is the lowest site's energy at 0 K, while a measurement is made hot, and averages over many sites.", "clean_boundary": {"method": "r²SCAN", "crystal": "bcc", "sigma": 19, "disorientation_deg": 26.53, "energy_J_m2": 2.155, "excess_volume_A": 0.3, "work_of_separation_J_m2": 4.65, "roomiest_hole_radius_A": 2.23, "roomiest_hole_radius_in_the_bulk_A": 1.76, "repeat_in_coincidence_cells": 1, "found_by": "A search of 2,052 trials on interatomic potentials, ranked by the learned PET-MAD, varied the grains' slide, the boundary's number of atoms and its repeat, at the crystal's composition. r²SCAN relaxed the lowest candidates, and this is the lowest of those that ended soundly, or the simplest that ties with it. Another form lies within 3% of its energy."}, "in_the_perfect_crystal": [{"form": "in place of Mo", "r²SCAN": {"site_without_the_guest": {"neighbours": "14 Mo at a mean 2.91 Å", "Voronoi_volume_A3": 15.6}, "guest_to_neighbours_A": {"Mo": [2.56, 2.56, 2.59, 2.6, 2.84, 2.85, 2.88, 2.89, 2.96, 3.16, 3.19]}, "guest_Voronoi_volume_A3": 15.5, "largest_move_of_the_host_A": 0.04, "guest_Bader_charge_e": -1.05}}], "at_the_boundary": [{"form": "interstitial, 0.5 Å from the plane", "such_places_per_nm2": 6.54, "r²SCAN": {"nearest_site_of_the_clean_cell_A": 1.58, "guest_to_neighbours_A": {"Mo": [2.4, 2.46, 2.47, 2.52, 2.54, 2.57, 2.66]}, "guest_Voronoi_volume_A3": 15.0, "largest_move_of_the_host_A": 1.05, "guest_Bader_charge_e": -1.15, "segregation_energy_eV": -3.31}}, {"form": "interstitial, 0.5 Å from the plane", "such_places_per_nm2": 3.27, "r²SCAN": {"nearest_site_of_the_clean_cell_A": 2.14, "guest_to_neighbours_A": {"Mo": [2.34, 2.44, 2.44, 2.44, 2.44, 2.47, 2.51]}, "guest_Voronoi_volume_A3": 13.4, "largest_move_of_the_host_A": 0.2, "guest_Bader_charge_e": -1.25, "segregation_energy_eV": -2.86}}, {"form": "in place of Mo, 0.5 Å from the plane (the tightest site)", "such_places_per_nm2": 3.27, "r²SCAN": {"site_without_the_guest": {"neighbours": "11 Mo at a mean 2.75 Å", "Voronoi_volume_A3": 14.7}, "guest_to_neighbours_A": {"Mo": [2.44, 2.46, 2.5, 2.56, 2.56, 2.58, 2.58, 2.8, 2.8]}, "guest_Voronoi_volume_A3": 13.4, "largest_move_of_the_host_A": 0.2, "guest_Bader_charge_e": -1.25, "segregation_energy_eV": -2.82}}, {"form": "interstitial, 0.9 Å from the plane", "such_places_per_nm2": 3.27, "r²SCAN": {"nearest_site_of_the_clean_cell_A": 1.98, "guest_to_neighbours_A": {"Mo": [2.3, 2.38, 2.43, 2.44, 2.48, 2.52, 2.59]}, "guest_Voronoi_volume_A3": 13.5, "largest_move_of_the_host_A": 0.34, "guest_Bader_charge_e": -1.23, "segregation_energy_eV": -2.73}}, {"form": "in place of Mo, 0.9 Å from the plane", "such_places_per_nm2": 3.27, "r²SCAN": {"site_without_the_guest": {"neighbours": "11 Mo at a mean 2.79 Å", "Voronoi_volume_A3": 15.7}, "guest_to_neighbours_A": {"Mo": [2.39, 2.42, 2.51, 2.55, 2.55, 2.58, 2.59, 2.77, 2.86]}, "guest_Voronoi_volume_A3": 13.2, "largest_move_of_the_host_A": 0.84, "guest_Bader_charge_e": -1.26, "segregation_energy_eV": -2.55}}, {"form": "near a site of Mo, whose atom it has pushed into a hole, 2.0 Å from the plane", "such_places_per_nm2": 3.27, "r²SCAN": {"site_without_the_guest": {"neighbours": "11 Mo at a mean 2.99 Å", "Voronoi_volume_A3": 19.6}, "guest_off_that_site_A": 0.95, "guest_to_neighbours_A": {"Mo": [2.28, 2.35, 2.42, 2.43, 2.5, 2.53, 2.78]}, "guest_Voronoi_volume_A3": 13.6, "largest_move_of_the_host_but_for_the_pushed_atom_A": 0.22, "guest_Bader_charge_e": -1.23, "segregation_energy_eV": -2.44}}], "lowest_form": {"segregation_energy_eV": {"r²SCAN": -3.31, "PBEsol": -3.01, "RPBE": -2.96}, "agreement": "The methods agree on the sign. In r²SCAN, PBEsol and RPBE the boundary binds the guest. They span 0.35 eV, or 11% of the largest."}, "cohesion": {"method": "The cell is parted at the weakest cut that was found for the clean boundary (others may be as weak) by 13 Å of vacuum, with a dipole correction, and relaxed. The change in the work of separation is the guest's energy on the faces less that in its lowest form at the boundary (Rice and Wang's measure), so a positive one strengthens it and a negative one embrittles it. This is ideal brittle parting, with no plasticity, and it matters only as far as the guest gathers there. r²SCAN relaxed 4 of the potential's forms on the faces.", "lab_check": "This sort passed its lab check, of the sign of a guest's effect on cohesion in metals. Most of those measurements are loose, and the size of the change is unchecked.", "with_the_guest_in_its_lowest_form_on_or_just_under_either_face": {"form": "added, 0.8 Å beyond the outermost plane of a face", "r²SCAN": {"guest_to_neighbours_A": {"Mo": [2.48, 2.52, 2.52, 2.58, 2.75]}, "largest_move_of_the_host_A": 0.15, "guest_Bader_charge_e": -1.06, "change_in_work_function_eV": 0.36, "segregation_energy_eV": -5.07}, "change_in_work_of_separation_eV_per_guest": {"r²SCAN": -1.76, "PBEsol": -1.5, "RPBE": -1.67}, "at_this_coverage": {"r²SCAN": {"J_m2": -0.46, "percent_of_the_clean_work": -9.9}}, "agreement": "The methods agree on the sign. In r²SCAN, PBEsol and RPBE it lowers the work of separation of the boundary. They span 0.26 eV, or 15% of the largest."}, "with_the_guest_left_where_that_cut_finds_it": {"form": "added, 0.3 Å beyond the outermost plane of a face", "r²SCAN": {"guest_to_neighbours_A": {"Mo": [2.48, 2.51, 2.51, 2.6, 2.67]}, "largest_move_of_the_host_A": 0.33, "guest_Bader_charge_e": -1.06, "change_in_work_function_eV": 0.09, "segregation_energy_eV": -4.57}, "change_in_work_of_separation_eV_per_guest": {"r²SCAN": -1.26, "PBEsol": -1.03, "RPBE": -1.18}, "at_this_coverage": {"r²SCAN": {"J_m2": -0.33, "percent_of_the_clean_work": -7.1}}, "agreement": "The methods agree on the sign. In r²SCAN, PBEsol and RPBE it lowers the work of this parting, which isn't the easiest. They span 0.23 eV, or 18% of the largest."}}, "structure": {"about": "The lowest form at the boundary, relaxed in r²SCAN, in Å, from the guest outwards. The boundary is normal to z.", "cell": [[4.456, 6.867, 0.0], [-4.456, 6.867, 0.0], [0.0, 0.0, 28.196]], "atoms": "S 0.00 0.00 0.00; Mo 2.38 0.25 0.01; Mo -0.81 0.59 -2.25; Mo -0.83 0.61 2.24; Mo -0.84 -1.92 1.40; Mo -0.82 -1.95 -1.41; Mo -0.83 2.44 0.00; Mo 1.43 -2.24 0.00; Mo -3.23 0.26 0.43; Mo 1.49 2.65 -1.71; Mo 1.48 2.66 1.73; Mo 1.45 -1.55 2.82; Mo 1.48 -1.59 -2.81; Mo 1.47 0.91 -3.73; Mo 1.45 0.95 3.75; Mo 3.73 0.59 2.22; Mo 3.76 0.58 -2.21; Mo -3.00 -1.60 -2.82; Mo -0.77 -4.36 -0.02; Mo -3.03 -1.57 2.83; Mo -0.76 3.06 -3.24; Mo -0.76 -1.25 -4.32; Mo -0.78 3.09 3.26; Mo -0.78 -1.21 4.32; Mo 1.44 -4.17 1.69; Mo 1.47 -4.21 -1.63; Mo 1.41 4.54 0.00; Mo -2.98 0.91 -3.74; Mo -3.01 0.95 3.74; Mo -0.79 -3.77 3.26; Mo -0.76 -3.82 -3.25; Mo -0.78 4.90 1.41; Mo -0.75 4.92 -1.39; Mo -0.76 1.27 -5.29; Mo -0.79 1.31 5.29; Mo 1.45 -3.39 4.78; Mo 1.47 -3.43 -4.76; Mo 1.45 -0.85 5.82; Mo 1.46 -0.90 -5.81; Mo 1.46 3.43 -4.78; Mo 1.44 3.47 4.79; Mo -2.99 -0.90 -5.81; Mo -3.01 -0.85 5.81; Mo -0.78 -3.01 6.33; Mo -0.76 -3.08 -6.30; Mo -0.76 5.62 -4.31; Mo 1.47 1.61 -6.80; Mo 1.45 1.68 6.81; Mo -0.78 5.65 4.34; Mo -0.77 -0.54 -7.34; Mo -0.77 3.79 -6.30; Mo -0.78 -0.47 7.36; Mo -0.78 3.85 6.33; Mo -2.99 1.61 -6.80; Mo -3.01 1.67 6.81; Mo -0.78 -5.55 5.30; Mo -0.76 -5.60 -5.29; Mo 3.69 -0.55 -7.34; Mo 3.68 -0.47 7.37; Mo 1.45 -2.65 7.84; Mo 1.46 -2.72 -7.83; Mo -0.76 1.97 -8.33; Mo -0.78 2.05 8.34; Mo 1.46 4.15 -7.84; Mo 1.45 -0.11 8.87; Mo 1.46 -0.18 -8.88; Mo 1.45 4.22 7.85; Mo -3.00 -0.11 8.87; Mo -2.99 -0.18 -8.88; Mo -0.78 -4.82 8.35; Mo -0.76 -2.36 -9.36; Mo -0.78 -2.27 9.39; Mo -0.77 -4.89 -8.33; Mo 1.46 2.32 -9.83; Mo 1.45 2.39 9.82; Mo -0.77 4.51 -9.36; Mo -0.77 0.16 -10.41; Mo -0.77 0.25 10.44; Mo -0.78 4.60 9.39; Mo 1.45 -4.48 9.82; Mo 1.46 -4.54 -9.83; Mo 3.69 0.17 -10.41; Mo 3.68 0.26 10.44; Mo 1.45 -1.88 10.91; Mo 1.46 -1.99 -10.90; Mo -3.00 -1.88 10.91; Mo -3.00 -1.99 -10.90; Mo -0.77 2.66 -11.31; Mo -0.77 2.75 11.32; Mo -0.77 -4.12 11.32; Mo 1.46 0.60 11.97; Mo 1.46 0.51 -12.00; Mo -0.77 -4.21 -11.31; Mo -3.00 0.60 11.97; Mo -3.00 0.52 -12.00; Mo -0.77 -1.59 -12.43; Mo -0.77 -1.45 12.51; Mo 1.46 3.12 12.68; Mo 1.46 3.02 -12.75; Mo 1.46 -3.75 12.68; Mo 1.46 -3.85 -12.75; Mo -0.77 5.28 -12.43; Mo -0.77 0.82 -13.59; Mo -0.77 5.42 12.51; Mo 3.68 0.82 -13.59; Mo 1.46 -1.31 14.08; Mo -3.00 -1.31 14.08; Mo -0.77 3.38 14.06; Mo -0.77 -3.49 14.06"}, "run_times": ["relaxations with the learned potential PET-MAD, which propose the guest's sites, 3 runs (108 to 128 atoms): 98 to 203 s each on 16 vCPUs (AMD EPYC).", "r²SCAN relaxation, 22 runs (107 to 129 atoms): 177 to 3,562 s each on 8 vCPUs (AMD EPYC, Intel Xeon).", "r²SCAN single point, with a search for lower electronic states, in the DFT code, 8 runs (108 to 128 atoms): 340 to 1,339 s each on 16 vCPUs (AMD EPYC, Intel Xeon).", "r²SCAN single point, with a search for lower electronic states, in the DFT code, 2 runs (108 to 128 atoms): 34 to 53 s each on one H200.", "PBEsol stresses of the perfect crystal, for its lattice, in the DFT code (1 atoms): 5 s on 16 vCPUs (AMD EPYC).", "PBEsol single point, with a search for lower electronic states, in the DFT code (128 atoms): 23 s on one H200.", "PBEsol single point, with a search for lower electronic states, in the DFT code (128 atoms): 144 s on 16 vCPUs (AMD EPYC).", "RPBE stresses of the perfect crystal, for its lattice, in the DFT code (1 atoms): 4 s on 16 vCPUs (AMD EPYC).", "RPBE single point, with a search for lower electronic states, in the DFT code (128 atoms): 16 s on one H200.", "RPBE single point, with a search for lower electronic states, in the DFT code (128 atoms): 100 s on 16 vCPUs (AMD EPYC).", "PBEsol single point, with a search for lower electronic states, in the DFT code, 5 runs (108 to 109 atoms): 340 to 1,076 s each on 8 vCPUs (AMD EPYC, Intel Xeon).", "RPBE single point, with a search for lower electronic states, in the DFT code, 5 runs (108 to 109 atoms): 604 to 1,158 s each on 8 vCPUs (AMD EPYC, Intel Xeon).", "r²SCAN single point, with a search for lower electronic states, in the DFT code, 2 runs (109 atoms): 56 to 61 s each on one H100."]}